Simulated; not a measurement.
{"material": "epitaxial BaO on Si(001), with 0 added O atoms", "what": "A dielectric film's permittivity, and the inverse capacitance of its ideal interface, calculated in r²SCAN+rVV10", "check_against_measurements": "Neither the interface capacitance nor the permittivity was checked against measurements on such a channel. On six capacitors the same method's interface capacitance failed its check, doing worse than guessing. So it is only this model interface's, and shouldn't be taken for a real device's.", "starting_cell": "A slab has 20 Å of the channel, at r²SCAN's lattice from VASP, under 17 Å of the insulator, in a cell of 59 Å² with vacuum on both sides. Hydrogen closes the channel's back, and one of its deep planes is held. The film's crystal is of the Fm-3m type, strained in the plane by -1.4%. The channel's top atoms form rows of dimers, with half a layer of Ba in their troughs, and the film begins and ends with a plane of its alkaline-earth oxide. The interface has no added oxygen, or one O on each atom of a dimer (four a cell), or one within each dimer too (six). Each was started at three shifts. r²SCAN in our DFT code (PAW, 500 eV) relaxed 9 slabs, to 0.04 eV/Å. The lowest sound one with each amount of oxygen is kept. This one is 1.0 eV above the lowest that was kept, in r²SCAN, with oxygen priced where Si and quartz coexist. The runs that made it aren't among those below.", "relaxation": "r²SCAN+rVV10 in our DFT code relaxed that cell again, to 0.01 eV/Å, on r²SCAN's lattice, at which it leaves the channel in slight tension (about 0.6% in Ge), with no spin and with only its lowest 3 Å held. No atom moved more than 0.29 Å. It wasn't searched for unstable modes.", "warnings": ["The channel is only about 2 to 3 nm thick, so it is a quantum well and not a wafer's inversion layer. The inverse capacitance includes the carriers' depth in it, and so depends on its thickness, on their sign and density, and on whether the interface holds them. In many such cells they spread through the whole well.", "The k-mesh is too coarse to resolve the subbands away from Γ, or any other valleys, and there is no spin–orbit coupling. Neither effect was tested."], "definitions": "The permittivity is along the film's normal. For a film of thickness t, 1/C per area is t/(ε ε₀) plus this one interface's inverse capacitance, and a capacitor's other interface adds its own. t counts from an arbitrary plane between the two sides, at the height 30.12 Å in the structure below, and each Å by which that plane is moved into the film adds 11.29/ε m²/F. A negative value only means that the film acts thinner than t. The added oxide thickness is the same quantity in Å of SiO₂. The channel's quantum capacitance is left out, and is a further term in series, which can be far larger.", "with_relaxed_ions": {"method": "r²SCAN+rVV10, on 4×4 k-points with 0.026 eV of Fermi–Dirac smearing. A charged sheet over the film draws in 3×10¹² holes per cm², and the values come from a straight line through the potential's change in the film. The ions relax in its field, at 0 K, with the film free along its normal and in shear but clamped in its plane. Constant forces cancel those that the first relaxation left. Electrons were tried first, with frozen ions, and gave no value.", "program": "Our DFT code (PAW, 500 eV)", "known_error": "The inverse capacitance depends on the model by several m²/F. Two of CaF₂ on Si(111), with 20 and 30 Å of Si, differ by 3.2. Four of SiO₂ on Si(001), with different bonding, were nearly 5 apart in a trial, which missed our bar of 2.9. The permittivity's error is unknown here. In thicker, unstrained crystalline films on metals it was a median of 4% from measurements, but four of five above 30 were 18 to 110% too high.", "warnings": ["Some of these results are doubtful; see the notes after them."], "why_null": "The film is too thin or uneven for one permittivity, which varies by 658% in its middle. Only 52% of the carriers are at Γ, where the channel has its band edge, so many probably lie in states of the interface. The inverse capacitance's own estimated error is 3.7 m²/F.", "errors_from_the_lines_bend_and_any_leak_alone": {"permittivity": 1000.0, "inverse_capacitance_m2_per_F": 4.0}, "static_permittivity": null, "inverse_interface_capacitance_m2_per_F": null, "added_oxide_thickness_A": null, "notes_on_the_results": {"warnings": ["The gate stack's results may be inaccurate because the permittivity varies by 658.3% near the middle of the film. Use a thicker film of one material.", "So high a permittivity rests on a soft mode, and is very sensitive to the lattice and the temperature."]}}, "with_frozen_ions": {"method": "r²SCAN+rVV10, on 4×4 k-points with 0.026 eV of Fermi–Dirac smearing. A charged sheet over the film draws in 3×10¹² holes per cm², and the values come from a straight line through the potential's change in the film. The ions are frozen. Electrons were tried first, with frozen ions, and gave no value.", "program": "Our DFT code (PAW, 500 eV)", "known_error": "The inverse capacitance depends on the model by several m²/F. Two of CaF₂ on Si(111), with 20 and 30 Å of Si, differ by 3.2. Four of SiO₂ on Si(001), with different bonding, were nearly 5 apart in a trial, which missed our bar of 2.9. The permittivity's error is unknown here. In thicker, unstrained crystalline films on metals it was 5% too high on average.", "warnings": ["Some of these results are doubtful; see the notes after them."], "why_null": "The film is too thin or uneven for one permittivity, which varies by 5% in its middle. Only 53% of the carriers are at Γ, where the channel has its band edge, so many probably lie in states of the interface. The inverse capacitance's own estimated error is 1.1 m²/F.", "errors_from_the_lines_bend_and_any_leak_alone": {"permittivity": 0.2, "inverse_capacitance_m2_per_F": 1.0}, "electronic_permittivity": null, "inverse_interface_capacitance_m2_per_F": null, "added_oxide_thickness_A": null, "notes_on_the_results": {"warnings": ["The gate stack's results may be inaccurate because the permittivity varies by 4.6% near the middle of the film. Use a thicker film of one material."]}}, "structure": {"about": "As relaxed above.", "cell_in_the_plane_A": [[7.693, 0.0], [0.0, 7.693]], "symbols": "Si Si Si Si Si Si Si Si Si Si Si Si Si Si Si Si Si Si Si Si Si Si Si Si Si Si Si Si Si Si Si Si Si Si Si Si Si Si Si Si Si Si Si Si Si Si Si Si Si Si Si Si Si Si Si Si Si Si Si Si Si Si Si Si H H H H H H H H Ba Ba O Ba O Ba O Ba O Ba O O O O Ba Ba Ba Ba O Ba O Ba O Ba O Ba O O O O Ba Ba Ba Ba O Ba O Ba O Ba O Ba O O O O Ba Ba Ba Ba", "positions_A": "0.68 3.85 27.81; 0.68 0.00 27.81; 3.16 0.00 27.81; 3.16 3.85 27.81; 0.19 5.77 26.41; 0.19 1.92 26.41; 3.65 5.77 26.41; 3.65 1.92 26.41; 1.92 5.77 24.87; 1.92 1.92 24.87; 5.77 5.77 25.22; 5.77 1.92 25.22; 1.92 3.85 23.56; 1.92 0.00 23.56; 5.77 0.00 23.82; 5.77 3.85 23.82; -0.06 3.85 22.34; -0.06 0.00 22.34; 3.91 0.00 22.34; 3.91 3.85 22.34; -0.04 5.77 20.98; -0.04 1.92 20.98; 3.89 5.77 20.98; 3.89 1.92 20.98; 1.92 5.77 19.66; 1.92 1.92 19.66; 5.77 5.77 19.58; 5.77 1.92 19.58; 1.92 3.85 18.29; 1.92 0.00 18.29; 5.77 0.00 18.23; 5.77 3.85 18.23; 0.01 3.85 16.90; 0.01 0.00 16.90; 3.83 0.00 16.90; 3.83 3.85 16.90; 0.01 5.77 15.55; 0.01 1.92 15.55; 3.84 5.77 15.55; 3.84 1.92 15.55; 1.92 5.77 14.18; 1.92 1.92 14.18; 5.77 5.77 14.20; 5.77 1.92 14.20; 1.92 3.85 12.82; 1.92 0.00 12.82; 5.77 0.00 12.84; 5.77 3.85 12.84; 0.00 3.85 11.47; 0.00 0.00 11.47; 3.85 0.00 11.47; 3.85 3.85 11.47; 0.00 5.77 10.11; 0.00 1.92 10.11; 3.85 5.77 10.11; 3.85 1.92 10.11; 1.92 5.77 8.76; 1.92 1.92 8.76; 5.77 5.77 8.75; 5.77 1.92 8.75; 1.92 3.85 7.41; 1.92 0.00 7.41; 5.77 0.00 7.41; 5.77 3.85 7.41; 0.80 3.85 6.50; 3.05 3.85 6.50; 0.80 0.00 6.50; 3.05 0.00 6.50; 4.64 0.00 6.50; 6.90 0.00 6.50; 4.64 3.85 6.50; 6.90 3.85 6.50; 5.77 5.77 28.84; 5.77 1.92 28.84; -0.01 3.85 45.35; 1.91 5.77 45.52; -0.01 0.00 45.35; 1.91 1.92 45.52; 3.84 3.85 45.35; -1.93 5.77 45.52; 3.84 0.00 45.35; -1.93 1.92 45.52; 1.91 5.77 42.89; 1.91 1.92 42.89; -1.93 5.77 42.86; -1.93 1.92 42.86; -0.01 3.85 42.76; -0.01 0.00 42.76; 3.83 3.85 42.76; 3.83 0.00 42.76; -0.02 3.85 39.89; 1.91 5.77 39.95; -0.02 0.00 39.89; 1.91 1.92 39.95; 3.85 3.85 39.89; -1.93 5.77 39.97; 3.85 0.00 39.89; -1.93 1.92 39.97; 1.91 5.77 37.29; 1.91 1.92 37.29; -1.93 5.77 37.17; -1.93 1.92 37.17; -0.03 3.85 37.17; -0.03 0.00 37.17; 3.85 3.85 37.17; 3.85 0.00 37.17; -0.03 3.85 34.30; 1.91 5.77 34.47; -0.04 0.00 34.30; 1.91 1.92 34.47; 3.87 3.85 34.30; -1.93 5.77 34.29; 3.87 0.00 34.30; -1.93 1.92 34.29; 1.92 5.77 31.94; 1.92 1.92 31.94; -1.93 5.77 31.41; -1.93 1.92 31.41; 0.13 3.85 31.57; 0.13 0.00 31.57; 3.70 3.85 31.57; 3.70 0.00 31.57"}, "run_times": ["r²SCAN+rVV10 relaxation of the stack in our DFT code (122 atoms): 321 s on 16 vCPUs (AMD EPYC).", "r²SCAN+rVV10 gating of the stack with frozen ions in our DFT code, 2 runs (122 atoms): 662 to 723 s each on 16 vCPUs (AMD EPYC).", "r²SCAN+rVV10 gating of the stack with relaxed ions in our DFT code (122 atoms): 1,442 s on 32 vCPUs (AMD EPYC)."]}